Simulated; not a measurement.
{"formula": "Y2CP", "space_group": "P1", "property": "Bader charges", "method": {"name": "r²SCAN, with Bader's analysis of the density", "program": "our DFT code", "known_error": "In our tests on over 100 crystals, our DFT code's and VASP's mean charges of an element differed by 0.01 e in the median, and by about 0.3 e at most, in perchlorates, where our DFT code's match a calculation with all the electrons."}, "notes": ["Sites are numbered by element in the order of the structure's list, and are given only where an element's atoms differ by 0.05 e or more.", "A Bader charge is not an oxidation state: in a salt it's usually smaller, and in an alloy it also counts how the atoms share the space.", "Our own script averages the atoms' charges, and gives any maximum of the density on a bond between two like atoms of a non-metal or metalloid to those atoms.", "Electrons between the atoms, as in an electride, count as an atom's unless the density has a maximum there."], "structure": {"cell": {"a": 8.425, "b": 8.39, "c": 8.582, "alpha": 90.07, "beta": 89.93, "gamma": 90.24}, "sites": [["Y", "1a", 0, 0, 0], ["Y", "1a", 0.0104, 0.098, 0.4317], ["Y", "1a", 0.1283, 0.3316, 0.7684], ["Y", "1a", 0.1432, 0.7499, 0.6785], ["Y", "1a", 0.2154, 0.3536, 0.1402], ["Y", "1a", 0.2374, 0.7288, 0.249], ["Y", "1a", 0.3694, 0.9872, 0.911], ["Y", "1a", 0.3855, 0.0788, 0.5415], ["Y", "1a", 0.4658, 0.6196, 0.9151], ["Y", "1a", 0.4998, 0.511, 0.5393], ["Y", "1a", 0.6116, 0.8545, 0.2869], ["Y", "1a", 0.6503, 0.2383, 0.1407], ["Y", "1a", 0.7327, 0.854, 0.6589], ["Y", "1a", 0.7627, 0.2317, 0.7704], ["Y", "1a", 0.8794, 0.4742, 0.3949], ["Y", "1a", 0.8979, 0.5943, 0.021], ["C", "1a", 0.1485, 0.0426, 0.6907], ["C", "1a", 0.1803, 0.7576, 0.9652], ["C", "1a", 0.1824, 0.5889, 0.9847], ["C", "1a", 0.4402, 0.7739, 0.6779], ["C", "1a", 0.4717, 0.7979, 0.5176], ["C", "1a", 0.9272, 0.2864, 0.0075], ["C", "1a", 0.9276, 0.3269, 0.1658], ["C", "1a", 0.981, 0.0462, 0.7102], ["P", "1a", 0.1944, 0.4278, 0.4651], ["P", "1a", 0.3092, 0.0518, 0.2252], ["P", "1a", 0.4488, 0.3003, 0.8386], ["P", "1a", 0.5593, 0.5416, 0.2144], ["P", "1a", 0.6875, 0.1737, 0.4579], ["P", "1a", 0.6858, 0.9244, 0.9754], ["P", "1a", 0.826, 0.5506, 0.7088], ["P", "1a", 0.9326, 0.7974, 0.3359]], "relaxed_in": "r²SCAN", "starting_structure": "a guess, made by putting other elements into another crystal's structure, and relaxing or resizing it with learned potentials"}, "values": {"mean_charges_e": {"Y": 1.69, "C": -1.43, "P": -1.96}, "charges_of_unlike_sites_e": {"Y1": 1.69, "Y2": 1.67, "Y3": 1.68, "Y4": 1.72, "Y5": 1.68, "Y6": 1.67, "Y7": 1.67, "Y8": 1.7, "Y9": 1.69, "Y10": 1.71, "Y11": 1.7, "Y12": 1.73, "Y13": 1.71, "Y14": 1.69, "Y15": 1.71, "Y16": 1.7, "C1": -1.46, "C2": -1.46, "C3": -1.44, "C4": -1.44, "C5": -1.42, "C6": -1.43, "C7": -1.37, "C8": -1.42}, "mean_basin_volumes_Å3": {"Y": 15.4, "C": 14.8, "P": 30.2}}, "ground_state": {"method": "r²SCAN", "program": "our DFT code", "energy_above_hull_meV_per_atom": 74, "magnetic_order": "none"}, "run_times": {"this_property": ["Our DFT code, r²SCAN single point with Bader charges (32 atoms, 144 k-points): 98 s on 16 vCPUs (Intel Xeon)."]}}